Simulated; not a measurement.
{"series": "F in intermetallic compounds, between the sites", "what_changes": "the host", "about": "These values are gathered from the members' own records, and the series may have further members that aren't given here. A pair of members is compared in the methods that have both. The methods disagree on it if two put it in opposite orders, each by more than any stated margin, and it's otherwise too close to tell if one is within that margin. Signs are counted likewise. A percentage is null where the mean size is within the margin. Agreement between methods doesn't show that they're right.", "quantities": [{"quantity": "the static solution energy from the guest's element, in eV", "methods_and_checks": ["The guest's element is taken as F₂ gas. Calculated in VASP, in an ideal crystal, at r²SCAN's structures, which began from learned potentials' searches. The other methods are single points. We found no sound measurement for this sort of guest and host, so these values are unchecked."], "members": [{"member": "Al₃Sc", "r²SCAN": -2.1, "r²SCAN+rVV10": -2.16, "PBEsol": -1.9, "RPBE": -1.61}, {"member": "ScAl", "r²SCAN": -3.13, "r²SCAN+rVV10": -3.22, "PBEsol": -2.92, "RPBE": -2.52}, {"member": "TiAl", "note": "Its own record lists a doubt.", "r²SCAN": -2.07, "r²SCAN+rVV10": -2.15, "PBEsol": -1.9, "RPBE": -1.44}, {"member": "TiAl₃", "r²SCAN": -1.44, "r²SCAN+rVV10": -1.5, "PBEsol": -1.3, "RPBE": -0.98}, {"member": "CoAl", "note": "Its own record lists a doubt.", "r²SCAN": 1.44, "r²SCAN+rVV10": 1.38, "PBEsol": 1.29, "RPBE": 1.53}, {"member": "CoTi", "note": "Its own record lists a doubt.", "r²SCAN": -2.18, "r²SCAN+rVV10": -2.15, "PBEsol": -1.55, "RPBE": -1.24}, {"member": "NiAl", "r²SCAN": 0.12, "r²SCAN+rVV10": 0.07, "PBEsol": 0.24, "RPBE": 0.4}, {"member": "Ni₂Al₃", "r²SCAN": -2.6, "r²SCAN+rVV10": -2.68, "PBEsol": -2.39, "RPBE": -2.14}, {"member": "Ni₃Al", "note": "Its own record lists a doubt.", "r²SCAN+rVV10": 0.73, "PBEsol": 1.04, "RPBE": 1.07}, {"member": "CuAl₂", "r²SCAN": -3.17, "r²SCAN+rVV10": -3.22, "PBEsol": -2.88, "RPBE": -2.66}, {"member": "NbAl₃", "r²SCAN": -0.7, "r²SCAN+rVV10": -0.77, "PBEsol": -0.54, "RPBE": -0.21}, {"member": "Mo₃Al", "r²SCAN": 1.06, "r²SCAN+rVV10": 1.02, "PBEsol": 1.33, "RPBE": 1.6}, {"member": "RuAl", "r²SCAN+rVV10": 0.86, "PBEsol": 1.21, "RPBE": 1.35}, {"member": "RuTi", "r²SCAN": 0.62, "r²SCAN+rVV10": 0.6, "PBEsol": 0.95, "RPBE": 1.15}, {"member": "Ru₂Al₃", "r²SCAN": -0.3, "r²SCAN+rVV10": -0.35, "PBEsol": -0.19, "RPBE": 0.11}, {"member": "RhAl", "note": "Its own record lists a doubt.", "r²SCAN": 0.85, "r²SCAN+rVV10": 0.84, "PBEsol": 1.07, "RPBE": 1.13}, {"member": "OsAl", "r²SCAN": 1.15, "r²SCAN+rVV10": 1.11, "PBEsol": 1.42, "RPBE": 1.59}, {"member": "IrAl", "note": "Its own record lists a doubt.", "r²SCAN": 1.97, "r²SCAN+rVV10": 1.92, "PBEsol": 1.98, "RPBE": 2.08}, {"member": "PtAl₂", "note": "In the lowest interstitial at least one of the host's atoms has left its own site, which may take a high barrier. The values assume that such an atom stays near, though it may go off altogether and leave the guest with a vacancy. By the quicker settings, the guest in the undisturbed crystal lies about 0.6 eV higher, and would have a higher solution energy, a stronger binding to vacancies and perhaps a lower barrier, by up to that much. Its own record lists a doubt.", "r²SCAN": -2.41, "r²SCAN+rVV10": -2.46, "PBEsol": -2.19, "RPBE": -1.84}, {"member": "AuAl₂", "r²SCAN": -1.99, "r²SCAN+rVV10": -2.02, "PBEsol": -1.66, "RPBE": -1.54}]}, {"quantity": "the static migration barrier in the easiest direction, in eV", "methods_and_checks": ["Calculated in VASP, in an ideal crystal, at r²SCAN's structures, which began from learned potentials' searches. The other methods are single points. We found no sound measurement for this sort of guest and host, so these values are unchecked."], "members": [{"member": "Al₃Sc", "r²SCAN": 0.6, "r²SCAN+rVV10": 0.6, "PBEsol": 0.5, "RPBE": 0.51}, {"member": "ScAl", "r²SCAN": 1.06, "r²SCAN+rVV10": 1.09, "PBEsol": 1.05, "RPBE": 0.86}, {"member": "TiAl", "note": "Its own record lists a doubt.", "r²SCAN": 0.7, "r²SCAN+rVV10": 0.72, "PBEsol": 0.65, "RPBE": 0.54}, {"member": "TiAl₃", "r²SCAN+rVV10": 0.16, "PBEsol": 0.2, "RPBE": 0.16}, {"member": "CoAl", "note": "With vacancies in equilibrium, r²SCAN has at most about 10^-14 of the guests as interstitials at 400 °C. Its own record lists a doubt.", "r²SCAN": 0.22, "r²SCAN+rVV10": 0.23, "PBEsol": 0.25, "RPBE": 0.13}, {"member": "CoTi", "note": "With vacancies in equilibrium, r²SCAN has at most about 10^-3 of the guests as interstitials at 400 °C. Its own record lists a doubt.", "PBEsol": 0.59, "RPBE": 0.6}, {"member": "NiAl", "note": "With vacancies in equilibrium, r²SCAN has at most about 10^-7 of the guests as interstitials at 400 °C.", "r²SCAN": 0.35, "r²SCAN+rVV10": 0.34, "PBEsol": 0.23, "RPBE": 0.29}, {"member": "Ni₂Al₃", "note": "Its own record lists a doubt.", "r²SCAN": 1.18, "r²SCAN+rVV10": 1.2, "PBEsol": 1.18, "RPBE": 1.11}, {"member": "Ni₃Al", "note": "With vacancies in equilibrium, r²SCAN has at most about 10^-7 of the guests as interstitials at 400 °C. Its own record lists a doubt.", "r²SCAN": 0.5, "r²SCAN+rVV10": 0.49, "PBEsol": 0.36, "RPBE": 0.37}, {"member": "CuAl₂", "r²SCAN": 0.28, "r²SCAN+rVV10": 0.28, "PBEsol": 0.28, "RPBE": 0.31}, {"member": "NbAl₃", "note": "Its own record lists a doubt.", "r²SCAN": 0.43, "r²SCAN+rVV10": 0.43, "PBEsol": 0.38, "RPBE": 0.32}, {"member": "Mo₃Al", "r²SCAN": 0.42, "r²SCAN+rVV10": 0.41, "PBEsol": 0.25, "RPBE": 0.27}, {"member": "RuAl", "note": "With vacancies in equilibrium, r²SCAN has at most about 10^-10 of the guests as interstitials at 400 °C. Its own record lists a doubt.", "r²SCAN": 0.11, "r²SCAN+rVV10": 0.11, "PBEsol": 0.09, "RPBE": 0.12}, {"member": "RuTi", "note": "With vacancies in equilibrium, r²SCAN has at most about 10^-5 of the guests as interstitials at 400 °C.", "r²SCAN": 0.64, "r²SCAN+rVV10": 0.67, "PBEsol": 0.56, "RPBE": 0.45}, {"member": "Ru₂Al₃", "note": "With vacancies in equilibrium, r²SCAN has at most about 10^-3 of the guests as interstitials at 400 °C. Its own record lists a doubt.", "r²SCAN": 0.59, "r²SCAN+rVV10": 0.6, "PBEsol": 0.57, "RPBE": 0.53}, {"member": "RhAl", "note": "With vacancies in equilibrium, r²SCAN has at most about 10^-7 of the guests as interstitials at 400 °C. Its own record lists a doubt.", "r²SCAN": 0.63, "r²SCAN+rVV10": 0.62, "PBEsol": 0.43, "RPBE": 0.48}, {"member": "OsAl", "note": "With vacancies in equilibrium, r²SCAN has at most about 10^-13 of the guests as interstitials at 400 °C.", "r²SCAN": 0.44, "r²SCAN+rVV10": 0.43, "PBEsol": 0.37, "RPBE": 0.41}, {"member": "IrAl", "note": "With vacancies in equilibrium, r²SCAN has at most about 10^-22 of the guests as interstitials at 400 °C. Its own record lists a doubt.", "r²SCAN": 0.47, "r²SCAN+rVV10": 0.47, "PBEsol": 0.35, "RPBE": 0.37}, {"member": "PtAl₂", "note": "In the lowest interstitial at least one of the host's atoms has left its own site, which may take a high barrier. The values assume that such an atom stays near, though it may go off altogether and leave the guest with a vacancy. By the quicker settings, the guest in the undisturbed crystal lies about 0.6 eV higher, and would have a higher solution energy, a stronger binding to vacancies and perhaps a lower barrier, by up to that much. Its own record lists a doubt.", "r²SCAN": 0.89, "r²SCAN+rVV10": 0.85, "PBEsol": 0.66, "RPBE": 0.64}, {"member": "AuAl₂", "note": "Its own record lists a doubt.", "r²SCAN": 0.22, "r²SCAN+rVV10": 0.15, "RPBE": 0.08}]}, {"quantity": "log₁₀ of a lone interstitial's diffusivity in m²/s, in the fastest direction at 400 °C, by transition-state theory with the guest's own vibrations", "methods_and_checks": ["Calculated in VASP, in an ideal crystal, at r²SCAN's structures, which began from learned potentials' searches. The other methods are single points. We found no sound measurement for this sort of guest and host, so these values are unchecked."], "members": [{"member": "Al₃Sc", "r²SCAN": -11.0, "r²SCAN+rVV10": -11.0, "PBEsol": -10.2, "RPBE": -10.3}, {"member": "ScAl", "r²SCAN": -14.9, "r²SCAN+rVV10": -15.1, "PBEsol": -14.8, "RPBE": -13.4}, {"member": "TiAl", "note": "Its own record lists a doubt.", "r²SCAN": -11.1, "r²SCAN+rVV10": -11.3, "PBEsol": -10.8}, {"member": "TiAl₃", "r²SCAN": -8.3, "r²SCAN+rVV10": -8.3, "PBEsol": -8.3, "RPBE": -8.2}, {"member": "CoAl", "note": "With vacancies in equilibrium, r²SCAN has at most about 10^-14 of the guests as interstitials at 400 °C. Its own record lists a doubt.", "r²SCAN": -8.5, "r²SCAN+rVV10": -8.7, "RPBE": -7.9}, {"member": "CoTi", "note": "With vacancies in equilibrium, r²SCAN has at most about 10^-3 of the guests as interstitials at 400 °C. Its own record lists a doubt.", "PBEsol": -10.8, "RPBE": -10.8}, {"member": "NiAl", "note": "With vacancies in equilibrium, r²SCAN has at most about 10^-7 of the guests as interstitials at 400 °C.", "r²SCAN": -9.7, "r²SCAN+rVV10": -9.7, "RPBE": -9.3}, {"member": "Ni₂Al₃", "note": "Its own record lists a doubt.", "r²SCAN": -15.8, "r²SCAN+rVV10": -15.8, "PBEsol": -15.6, "RPBE": -15.1}, {"member": "Ni₃Al", "note": "With vacancies in equilibrium, r²SCAN has at most about 10^-7 of the guests as interstitials at 400 °C. Its own record lists a doubt.", "r²SCAN": -10.1, "r²SCAN+rVV10": -10.1, "PBEsol": -9.2, "RPBE": -9.2}, {"member": "CuAl₂", "r²SCAN": -8.2, "r²SCAN+rVV10": -8.2, "PBEsol": -8.2, "RPBE": -8.4}, {"member": "NbAl₃", "note": "Its own record lists a doubt.", "r²SCAN": -9.8, "r²SCAN+rVV10": -9.8, "PBEsol": -9.4, "RPBE": -9.0}, {"member": "Mo₃Al", "r²SCAN": -9.8, "r²SCAN+rVV10": -9.8, "PBEsol": -8.6}, {"member": "RuAl", "note": "With vacancies in equilibrium, r²SCAN has at most about 10^-10 of the guests as interstitials at 400 °C. Its own record lists a doubt.", "r²SCAN": -8.0, "r²SCAN+rVV10": -8.0, "PBEsol": -8.0, "RPBE": -8.2}, {"member": "RuTi", "note": "With vacancies in equilibrium, r²SCAN has at most about 10^-5 of the guests as interstitials at 400 °C.", "r²SCAN": -12.3, "r²SCAN+rVV10": -12.5, "PBEsol": -11.7, "RPBE": -10.8}, {"member": "Ru₂Al₃", "note": "With vacancies in equilibrium, r²SCAN has at most about 10^-3 of the guests as interstitials at 400 °C. Its own record lists a doubt.", "r²SCAN": -11.8, "r²SCAN+rVV10": -11.9, "PBEsol": -11.7, "RPBE": -11.4}, {"member": "RhAl", "note": "With vacancies in equilibrium, r²SCAN has at most about 10^-7 of the guests as interstitials at 400 °C. Its own record lists a doubt.", "r²SCAN": -11.2, "r²SCAN+rVV10": -11.2, "PBEsol": -9.7, "RPBE": -10.1}, {"member": "OsAl", "note": "With vacancies in equilibrium, r²SCAN has at most about 10^-13 of the guests as interstitials at 400 °C.", "r²SCAN": -10.4, "r²SCAN+rVV10": -10.3, "PBEsol": -9.9, "RPBE": -10.2}, {"member": "IrAl", "note": "With vacancies in equilibrium, r²SCAN has at most about 10^-22 of the guests as interstitials at 400 °C. Its own record lists a doubt.", "r²SCAN": -10.5, "r²SCAN+rVV10": -10.5, "PBEsol": -9.6, "RPBE": -9.8}, {"member": "PtAl₂", "note": "In the lowest interstitial at least one of the host's atoms has left its own site, which may take a high barrier. The values assume that such an atom stays near, though it may go off altogether and leave the guest with a vacancy. By the quicker settings, the guest in the undisturbed crystal lies about 0.6 eV higher, and would have a higher solution energy, a stronger binding to vacancies and perhaps a lower barrier, by up to that much. Its own record lists a doubt.", "r²SCAN": -14.1, "r²SCAN+rVV10": -13.8, "PBEsol": -12.4, "RPBE": -12.2}, {"member": "AuAl₂", "note": "Its own record lists a doubt.", "r²SCAN": -8.4, "r²SCAN+rVV10": -7.9, "RPBE": -7.3}]}]}